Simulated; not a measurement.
{"property": "nucleation of a metal on a surface: a small cluster, flat against heaped", "metal": "W", "atoms": 6, "substrate": "bare TiC(100)", "series": ["W clusters on bare TiC(100), by the number of atoms", "Clusters of 6 atoms on bare TiC(100), by the metal", "Clusters of 6 W atoms, by the substrate"], "slab": "The slab was cut from the bulk crystal, with 4 atomic layers. The lowest 2 are held at the bulk's places. Its cell has 104 atoms. ", "method": "Plane-wave PAW DFT, with a dipole correction, a 3×3 k-mesh and 0.15 eV of Gaussian smearing, from which the energies are extrapolated to none. r²SCAN+rVV10 (cutoff 450 eV) chose the structures. RPBE (420 eV) and PBEsol (420 eV) relaxed those again wherever they give a value, with no wider search. All are on r²SCAN+rVV10's lattice. In the DFT code each final energy had a search for lower electronic states with collinear spins, which doesn't try every magnetic order. There is no spin–orbit, zero-point or thermal term, and no vibrations were calculated. The free atom is in each method's lowest state, which needn't be the real atom's.", "search": "The learned potentials PET-MAD-S v1.6.0 and PET-OMat-S v1.0.0 (with D3) and a third one relaxed 530 random, grown and altered starts, and any that split or came within 4.3 Å of its periodic image was dropped. r²SCAN+rVV10 at 450 eV on a 2×2 k-mesh shifted off Γ began to relax 24 of their low structures, and went on with 5, of which 3 had the full settings. A potential also chose some of the relaxations' steps, but every structure here ends on DFT's own forces (at most 0.06 eV/Å, or 0.08 in the other relaxed methods).", "definitions": "A cluster is heaped if an atom sits on top of others, or stands over 1.2 Å above one and clearly further from the slab, so an upright one counts. Any other is called flat, and can be tilted, puckered or even three-dimensional. Either may be a saddle. One under which a bond of the slab has parted counts apart, as reacted. Reactions, alloying and defects weren't searched for. But for their difference, the energies are of the lower of flat and heaped, and a positive binding is a gain.", "known_errors": "This method missed our own marks against measurements. In r²SCAN+rVV10, dimers' binding on metals had a median error of 47% (0.09 eV; always guessing the measured median gives 34%), too strong in 6 of 14, with the right sign in 10 of 11 changes over 0.1 eV. Lone atoms' binding, nearly all on metals, had a median error of 26% (0.53 eV; always guessing the measured median gives 15%), too strong in 21 of 26, with the right sign in 48 of 62 changes over 0.1 eV. Whether the flat cluster of six is the lower gave the observed wetting in 50 of 59 pairs, and wrongly said 'wets' in 9 and 'does not wet' in 0, while guessing that metals alone are wetted gets 50. No nitride, silica or passivated face was among these. A search of twice the effort from another seed, on 25 random pairs of this sort, ended over 0.1 eV lower for 8 of 129 structures and as much higher for 1 (by at most 1.2 eV, or 11% of that one's binding against free atoms). It found 6 forms that the first hadn't, and missed 3. With a denser mesh (and a metal one layer thicker) or a wider sheet, the binding per atom of 12 clusters of four against free atoms moved by at most 0.09 eV (2%). Heaped less flat moved by at most 0.11 eV (10% of its mean size), but for one case whose new search missed the lowest heap, by 2.0 eV.", "doubts": ["Some of these results are doubtful; see the notes after them."], "energies_eV": {"heaped less flat, for the whole cluster (positive if flat is lower)": {"r²SCAN+rVV10": 1.2, "RPBE": 0.91, "PBEsol": 1.17}, "binding per atom, against lone adatoms": {"r²SCAN+rVV10": 1.29, "RPBE": 1.24, "PBEsol": 1.35}, "binding of the last atom, against a lone adatom": {"r²SCAN+rVV10": 1.79, "RPBE": 1.46, "PBEsol": 1.82}, "energy per atom over the bulk metal": {"r²SCAN+rVV10": 2.03, "RPBE": 1.83, "PBEsol": 1.88}, "binding per atom, against free atoms": {"r²SCAN+rVV10": 6.32, "RPBE": 5.83, "PBEsol": 7.26}, "binding against two clusters, of 4 and 2 atoms": {"r²SCAN+rVV10": 2.66, "RPBE": 2.37, "PBEsol": 2.67}, "binding against two clusters, of 3 and 3 atoms": {"r²SCAN+rVV10": 4.02, "RPBE": 3.51, "PBEsol": 3.84}}, "agreement_on_the_sign": {"heaped less flat, for the whole cluster (positive if flat is lower)": "all 3 methods agree", "binding per atom, against lone adatoms": "all 3 methods agree"}, "structures_in_r²SCAN+rVV10": {"surface_cell_ang": [[11.02, 0.0], [0.0, 11.02]], "flat": {"shape": "planar", "raised_atoms": 0, "distances_between_neighbours_ang": [2.37, 2.37, 2.46, 2.59, 2.59, 2.69, 2.69, 3.04, 3.04], "each_atom's_nearest_in_the_slab_ang": ["C 1.99", "C 2.04", "C 1.99", "C 2.04", "C 1.97", "C 1.97"], "heights_over_the_clean_slab's_highest_atom_but_H_ang": [1.91, 2.12, 1.91, 2.12, 1.96, 1.96], "largest_move_of_a_slab_atom_but_H_ang": 0.28, "bader_charge_e": 1.25, "atoms'_Hirshfeld_moments_muB": [0.5, 0.7, 0.5, 0.7, 0.5, 0.5], "moment_of_the_cell_muB": 3.6, "work_function_eV": 4.07, "binding_within_the_cluster_lifted_off_and_frozen_eV": 19.26, "binding_of_that_frozen_cluster_to_the_slab_eV": 18.65, "distance_to_its_periodic_image_ang": 4.8, "atoms_from_its_middle_ang": ["W 0.86 0.88 -0.09", "W -1.53 2.08 0.12", "W -0.86 -0.88 -0.09", "W 1.53 -2.08 0.12", "W -3.15 0.35 -0.04", "W 3.15 -0.35 -0.04"], "nearest_slab_atoms_ang": ["C 3.42 -0.41 -1.98", "C -3.42 0.41 -1.98", "C -0.88 -1.29 -2.04", "C 0.88 1.29 -2.04", "C 1.67 -2.96 -1.72", "C -1.67 2.96 -1.72", "Ti -1.27 0.85 -2.19", "Ti 1.27 -0.85 -2.18", "Ti 3.02 1.78 -2.11", "Ti -3.02 -1.78 -2.11", "Ti -3.86 2.59 -2.06", "Ti 3.86 -2.59 -2.06", "Ti -5.51 0.00 -2.13", "Ti -0.47 -3.46 -2.07", "Ti 0.47 3.45 -2.07"]}, "heaped": {"shape": "three-dimensional", "raised_atoms": 1, "distances_between_neighbours_ang": [2.49, 2.5, 2.5, 2.51, 2.52, 2.54, 2.54, 2.58, 2.63, 3.38], "each_atom's_nearest_in_the_slab_ang": ["C 2.00", "C 2.01", "Ti 3.92", "C 2.02", "C 2.00", "C 1.93"], "heights_over_the_clean_slab's_highest_atom_but_H_ang": [1.92, 2.04, 3.82, 2.08, 2.04, 1.99], "largest_move_of_a_slab_atom_but_H_ang": 0.25, "bader_charge_e": 1.19, "atoms'_Hirshfeld_moments_muB": [-0.1, 0.1, 0.0, 0.0, 0.4, 0.7], "moment_of_the_cell_muB": 1.1, "work_function_eV": 3.8, "binding_within_the_cluster_lifted_off_and_frozen_eV": 20.42, "binding_of_that_frozen_cluster_to_the_slab_eV": 16.29, "distance_to_its_periodic_image_ang": 7.0, "atoms_from_its_middle_ang": ["W -0.05 -1.29 -0.40", "W 1.31 0.85 -0.28", "W -0.45 0.42 1.50", "W -0.77 2.23 -0.23", "W -2.22 0.19 -0.27", "W 2.18 -2.41 -0.32"], "nearest_slab_atoms_ang": ["C 2.48 -3.17 -2.07", "C -0.12 -1.50 -2.38", "C -2.67 0.22 -2.22", "C 1.69 1.08 -2.24", "C -0.93 2.80 -2.17", "Ti 2.14 -1.00 -2.46", "Ti -0.49 0.62 -2.41", "Ti 0.31 -3.65 -2.37", "Ti -2.25 -1.99 -2.41", "Ti 1.26 3.26 -2.38", "Ti -3.11 2.39 -2.40", "Ti 4.66 -2.74 -2.41", "C 4.21 -0.61 -2.32", "Ti -4.77 -0.20 -2.44", "Ti 3.81 1.53 -2.45"]}}, "lone_adatom": {"binding_against_the_free_atom_eV": {"r²SCAN+rVV10": 5.02, "RPBE": 4.59, "PBEsol": 5.91}, "in_r²SCAN+rVV10": {"each_atom's_nearest_in_the_slab_ang": ["C 1.92, C 1.92"], "heights_over_the_clean_slab's_highest_atom_but_H_ang": [1.61], "largest_move_of_a_slab_atom_but_H_ang": 0.37, "bader_charge_e": 0.64, "atoms'_Hirshfeld_moments_muB": [0.0], "moment_of_the_cell_muB": 0.0, "work_function_eV": 3.86}}, "free_atom's_unpaired_electrons": {"r²SCAN+rVV10": 6.0, "RPBE": 6.0, "PBEsol": 6.0}, "bulk_metal_cohesive_energy_eV": {"r²SCAN+rVV10": 8.35, "RPBE": 7.65, "PBEsol": 9.14}, "clean_slab_in_r²SCAN+rVV10": {"work_function_eV": 4.5}, "other_runs": "Those of the lone adatom, the clean slab and the other references are in this pair's record of two atoms, and each smaller cluster's in its own.", "notes_on_the_results": {"doubts": ["With 3 W a reacted structure lies lower in r²SCAN+rVV10, so the intact ones that the energies use are only metastable."]}, "run_times": ["relaxations with a learned potential, and not DFT, 5 runs (110 atoms): 1 to 22 s each on one shared H100.", "search for a cluster's structures on the learned potential PET-MAD-S v1.6.0 (110 atoms): 897 s on 8 vCPUs (AMD EPYC).", "search for a cluster's structures on the learned potential PET-OMat-S v1.0.0 (110 atoms): 956 s on 8 vCPUs (AMD EPYC).", "r²SCAN+rVV10 points of a first look at a cluster, in the DFT code, 11 runs (110 atoms): 113 to 1,285 s each on 16 vCPUs (AMD EPYC, AMD EPYC 9755, Intel Xeon, Intel Xeon Platinum 8488C).", "r²SCAN+rVV10 points of a first look at a cluster (first steps chosen on PET-MAD-S v1.6.0, corrected to them), in the DFT code, 6 runs (110 atoms): 144 to 799 s each on 16 vCPUs (AMD EPYC, AMD EPYC 9755, Intel Xeon).", "r²SCAN+rVV10 points of a first look at a cluster (first steps chosen on PET-OMat-S v1.0.0, corrected to them), in the DFT code, 7 runs (110 atoms): 273 to 851 s each on 16 vCPUs (AMD EPYC, AMD EPYC 9755, Intel Xeon).", "r²SCAN+rVV10 points that relax a cluster (first steps chosen on PET-MAD-S v1.6.0, corrected to them), in the DFT code (110 atoms): 155 s on 8 vCPUs (AMD EPYC).", "r²SCAN+rVV10 points that relax a cluster (first steps chosen on PET-OMat-S v1.0.0, corrected to them), in the DFT code (110 atoms): 402 s on 8 vCPUs (AMD EPYC 9755).", "r²SCAN+rVV10 points that relax a cluster, with the search for lower states (first steps chosen on PET-OMat-S v1.0.0, corrected to them), in the DFT code, 2 runs (110 atoms): 689 to 1,054 s each on 32 vCPUs (AMD EPYC, AMD EPYC 9755).", "r²SCAN+rVV10 points that relax a cluster, with the search for lower states, in the DFT code (110 atoms): 665 s on 32 vCPUs (AMD EPYC).", "RPBE points that relax a cluster, with the search for lower states (first steps chosen on PET-OMat-S v1.0.0, corrected to them), in the DFT code (110 atoms): 752 s on 32 vCPUs (AMD EPYC 9755).", "PBEsol points that relax a cluster, with the search for lower states (first steps chosen on PET-OMat-S v1.0.0, corrected to them), in the DFT code (110 atoms): 916 s on 32 vCPUs (AMD EPYC).", "r²SCAN+rVV10 single points of a cluster lifted off its slab, with the search for lower states, in the DFT code, 2 runs (6 atoms): 374 to 414 s each on 8 vCPUs (AMD EPYC 9755).", "RPBE points that relax a cluster, with the search for lower states, in the DFT code (110 atoms): 735 s on 32 vCPUs (AMD EPYC).", "PBEsol points that relax a cluster, with the search for lower states, in the DFT code (110 atoms): 310 s on 32 vCPUs (AMD EPYC)."]}